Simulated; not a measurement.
{"formula": "K5Eu3Cl12", "space_group": "P-62m", "property": "magnetic ground state among collinear orders", "method": {"name": "r²SCAN+rVV10", "program": "dft", "known_error": "On compounds whose moments are Eu's in our tests, it told rightly whether a magnet has a net moment or is an antiferromagnet in 40 of 65, gave a net moment to 25 of the 51 antiferromagnets, and gave moments to all 6 that have no magnetic order. Its competing phases and elements may have used any of our builds. Put on one zero, their energies agreed within 0.13 meV per atom in nine of ten, but about one magnetic run in fifty ended in another state."}, "notes": ["The moments are spins alone, and a site's is that within a sphere whose radius is about 0.4 of its atom's shortest bond.", "r²SCAN puts Eu's filled 4f levels too high, which narrows the gap of a compound of divalent Eu or closes it, and its volume can be 5% too small.", "Without a U, r²SCAN+rVV10 can turn an insulating oxide or halide with moments into a metal."], "caution": "Some of these results are doubtful; see the notes after them.", "structure": {"cell": {"a": 12.645, "c": 4.291}, "sites": [["K", "2c", "1/3", "2/3", 0], ["K", "3f", 0.2873, 0, 0], ["Eu", "3g", 0.6695, 0, 0.5], ["Cl", "3f", 0.5294, 0, 0], ["Cl", "3f", 0.8176, 0, 0], ["Cl", "6k", 0.197, 0.4499, 0.5]], "relaxed_in": "r²SCAN+rVV10", "starting_structure": "a guess, made by putting other elements into another crystal's structure, and relaxing or resizing it with learned potentials"}, "values": {"magnetic_order": "antiferromagnetic", "kind_of_order_is_decided_in_this_method": false, "net_moment_μB_per_formula_unit": 0.0, "site_moments_μB": {"Eu": [6.58, -6.58]}, "list_of_orders": [{"order": "the ground state's order (spins opposed in none of the Eu–Eu pairs at 4.29 Å, 2/3 at 7.24 Å and 1/3 at 7.33 Å)", "energy_meV_per_magnetic_atom": -2.7}, {"order": "spins opposed in none of the Eu–Eu pairs at 4.29 Å, none at 7.24 Å and 2/3 at 7.33 Å", "energy_meV_per_magnetic_atom": -1.8}, {"order": "spins opposed in none of the Eu–Eu pairs at 4.29 Å, 2/3 at 7.24 Å and 2/3 at 7.33 Å", "energy_meV_per_magnetic_atom": -1.7}, {"order": "parallel spins", "energy_meV_per_magnetic_atom": 0}, {"order": "spins opposed in all of the Eu–Eu pairs at 4.29 Å, none at 7.24 Å and 2/3 at 7.33 Å", "energy_meV_per_magnetic_atom": 2.9}]}, "ground_state": {"method": "r²SCAN+rVV10", "program": "dft", "energy_above_hull_meV_per_atom": 0}, "notes_on_the_results": {"notes": ["By their coarse meshes of k-points, the list's energies can be several meV off.", "The magnetic order is undecided, since the lowest states are too close to rank with confidence. One of them has a net moment of 6.7 μB per formula unit, and the values are for another. Spins are parallel out to 4.29 Å, and opposed in 2/3 of the Eu–Eu pairs at 7.24 Å and in 1/3 at 7.33 Å. The spins form (100) layers 3.7 Å apart, three up and three down.", "This is the lowest state found from seven collinear starts. The list's distances and energies, per Eu, are from rougher runs with fewer k-points, on the structure relaxed from parallel spins. With the full k-points, and relaxed only where that promised a gain, this state lies 2.7 meV per Eu below parallel spins. Relaxing this order promised next to no gain, so its structure is the one to which the parallel start relaxed. The list leaves out further states, from +3.0 up.", "r²SCAN+rVV10 can choose the wrong magnetic order in a metal."]}}